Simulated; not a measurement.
{"formula": "AgSe2Br", "space_group": "P2_1/c", "property": "orbital make-up of the electronic states", "method": {"name": "r²SCAN+rVV10, with Löwdin's projections of the states", "program": "our DFT code", "known_error": "In our tests on 61 crystals, our DFT code and VASP agreed within 0.05 eV on a centre and 1 point on a share nine times in ten, but another choice of orbitals often changes a share by 10 to 60% of itself, and typically moves a centre by 0.1 eV, or by 0.3 for an early metal's d and 0.7 for a metal's p."}, "notes": ["Our DFT code projects the states on free atoms' orbitals, made orthogonal by Löwdin's method, and our own script averages over energy, so counts and shares are approximate.", "A shell's centre is the mean energy of the middle 80% of its filled states, over all its element's atoms, and its marks are the means around their 10% and 90% points. Its count includes its share of the bonds, so a formally empty shell has one too.", "Energies are from the valence-band top, and states are counted down to −12 eV, or −17 for Se 4p and Br 4p. A shell may have gaps between its marks, so its centre is a mean and needn't be a level. Weight in a distant band can pull a mark far out, and the centre too.", "The shares of the highest filled and the lowest empty state are means over any states that are degenerate with them. Those within 0.3 eV can differ, since a flatter band nearby can outweigh that state.", "The rest of the states lies in shells that aren't named, such as most elements' outer s, or in no orbital, as between the atoms. Most metals' empty p shells aren't projected on, so their neighbours' counts and shares take in part of that weight.", "These states are calculated without spin–orbit coupling, which would split Br 4p and Se 4p.", "The remaining notes are on the crystal's structure and ground state.", "r²SCAN+rVV10 puts Cu's and Ag's filled d levels too high, so such a compound's gap is typically 0.6 to 1.1 eV too narrow, and can close."], "structure": {"cell": {"a": 8.491, "b": 4.347, "c": 12.943, "beta": 117.87}, "sites": [["Ag", "4e", 0.1937, 0.0408, 0.2635], ["Se", "4e", 0.3058, 0.0184, 0.6584], ["Se", "4e", 0.4646, 0.6473, 0.3511], ["Br", "4e", 0.1132, 0.1613, 0.9107]], "relaxed_in": "r²SCAN+rVV10", "starting_structure": "a guess, made by putting other elements into another crystal's structure, and relaxing or resizing it with learned potentials"}, "values": {"filled_shells": {"Ag 4d": {"electrons_per_atom": 9.9, "centre_eV": -2.81, "lower_mark_eV": -3.8, "upper_mark_eV": -1.0}, "Se 4p": {"electrons_per_atom": 4.0, "centre_eV": null, "lower_mark_eV": null, "upper_mark_eV": -0.5}, "Br 4p": {"electrons_per_atom": 5.5, "centre_eV": -1.94, "lower_mark_eV": -3.9, "upper_mark_eV": -0.5}}, "shares_within_0.3_eV_of_the_valence_band_top_percent": {"Se 4p": 52, "Br 4p": 26, "Ag 4d": 20, "the rest": 3}, "shares_within_0.3_eV_of_the_conduction_band_bottom_percent": {"Se 4p": 80, "Br 4p": 3, "Ag 4d": 3, "the rest": 14}, "shares_of_the_highest_filled_state_percent": {"Se 4p": 47, "Br 4p": 31, "Ag 4d": 20, "the rest": 2}, "shares_of_the_lowest_empty_state_percent": {"Se 4p": 79, "Ag 4d": 3, "Br 4p": 2, "the rest": 17}}, "ground_state": {"method": "r²SCAN+rVV10", "program": "our DFT code", "energy_above_hull_meV_per_atom": 20, "magnetic_order": "none"}, "notes_on_the_results": {"notes": ["Part of Se 4p lies far down, among the s bands, which pull its lower mark down to −7.3 eV, and can pull its centre too, which comes out at −3.33 eV, so neither is given as a value."]}, "run_times": {"this_property": ["Our DFT code, r²SCAN+rVV10 single point with density of states (16 atoms, 54 k-points, 455-point k-mesh for the density of states): 57 s on 16 vCPUs (Intel Xeon)."]}}